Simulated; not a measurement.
{"reaction": "Ir(hfac)(CO)2 + H2 → IrH2(hfac)(CO)2", "what": "Oxidative addition in the gas: the metal inserts into the H–H bond of H2.", "abbreviations": {"hfac": "hexafluoroacetylacetonate, C5HO2F6"}, "about": "One reaction of two uncharged molecules in the gas. The first is a precursor for atomic layer or chemical vapour deposition, a fragment of one or the product of its earlier exchanges, and the other a co-reactant, etchant, by-product or radical that it may meet. Such reactions run where doses overlap, and are only analogues of those on a surface. The reaction was listed by rule, so the same pair may react faster in another way, and its molecules may never have been made. Each is taken as a monomer, though some, such as BH3 and many of Al's, dimerise. Formulas show which atoms are joined, and no multiple bonds.", "method": {"program": "PySCF 2.15.1, in Gaussian basis sets with density fitting. Elements beyond Kr have scalar-relativistic core potentials, and lighter ones no relativity.", "search": "The learned potential OrbMol-v2 searched each molecule's shapes, conformers and spins. It sought the path from random guesses with the bonds half made, and by drawing the free molecules together, and followed each saddle down on both sides. Isomers of one complex are taken to interconvert freely.", "structures": "The lowest few forms of each molecule and the lowest path's saddles were relaxed in ωB97X-D3(BJ), in def2-TZVP with def2-SVP on C and H. So were that path's intermediates, and the reactants' complex and the deepest one where the potential binds them by over 34 kJ/mol, in one whole spin. That functional also gave the harmonic vibrations (by finite differences), the dipoles, the Mayer bond orders and the Hirshfeld charges, whose free atoms are spherical, spin-restricted Hartree–Fock ones.", "energies": "Single points on those structures in def2-TZVPD, with no counterpoise correction. ωB97M-V is the main method, and each molecule has the spin that is lowest in it. Open shells are unrestricted, and so is a singlet saddle, pair's complex or molecule with a partly filled d shell, where ωB97X-D3(BJ) finds that lower. Those states were tested for stability only in that functional, from which the others start. The d⁰ molecules of Cr, Ru and Os were tested too, unless a doubt says otherwise, but are taken as open shells only where all four functionals prefer that by 8 kJ/mol or more, since exact exchange favours it. Other singlet molecules are restricted and untested. r²SCAN has no exact exchange, and usually puts barriers too low. Spin–orbit coupling is left out, but for the levels of free O, OH and halogen atoms, which are from separate first-order PBE0 runs in our DFT code.", "thermal_terms": "Ideal gases at 1 bar, of rigid rotors with unscaled harmonic vibrations, each in one conformer. The entropy of modes under about 100 cm⁻¹ is damped by Grimme's formula. All the methods share these terms.", "rates": "Transition-state theory from the free reactants over each saddle, with Eckart's tunnelling. That is in series with their meeting, as hard spheres 5 Å across, and with the products' parting, by detailed balance with such a meeting (or for a single product, with its falling apart at kT/h). They're forward rates, in the limit of high pressure, with any complex in a steady state. An error of 10 kJ/mol changes one eightfold at 300 °C. The shared entropies' error can be tenfold too, and isn't in the spread."}, "known_errors": ["Against measurements on small molecules, ωB97M-V missed three of our five marks. Its reaction enthalpies are off by 7 kJ/mol on average (8%) in 27 cases with no transition metal, which passed, and by 20 (24%) in 14 with one, which missed. Its 16 rates of abstraction are off threefold on average, which passed. Its 12 other rates are off twentyfold, and their changes between like cases by 106%, which missed. The worst are its only two of transition metals: Ti(NMe2)4 with NH3 is ten million times too slow, for no known reason, and Fe(CO)4 with H2, which changes spin, 20,000 times too fast. Its 20 activation energies are off by 7 kJ/mol (42%), which missed. In that order CCSD(T), which lacks that Ti case, is off by 6%, 16%, elevenfold, eightfold and 21%. Four more cases have no calculated rate. Nearly all the rates are of silanes and germanes, and none is of Mo, W, Ru, Rh or Ir, nor of an exchange between centres, a silylation, an addition to an oxo or a transfer of O.", "In 47 random cases with a rate, most of them small, a separate search from other random starts gave one over ten times higher in 1 (2%), by 300,000 times, and over ten times lower in 2.", "DFT refines only the potential's lowest saddle for a stage, unless that fails. "], "molecules": {"Ir(hfac)(CO)2": {"spin": "singlet", "charges_e": ["Ir +0.10"], "dipole_D": 0.32, "symmetry_number": 2}, "H2": {"spin": "singlet", "reacting_bonds": ["H–H 0.76 Å, order 1.00"], "dipole_D": 0.0, "symmetry_number": 2}, "IrH2(hfac)(CO)2": {"spin": "singlet", "reacting_bonds": ["Ir–H 1.57 Å, order 0.89", "Ir–H 1.60 Å, order 0.85"], "charges_e": ["Ir +0.16"], "dipole_D": 1.79, "symmetry_number": 1}}, "the_parted_bond_in_the_product": "H–H 2.14 Å, order 0.03", "reaction_enthalpy_at_298_K_kJ_mol": {"ωB97M-V": -17.6, "PW6B95-D3(BJ)": 3.6, "PBE0-D3(BJ)": -7.5, "r²SCAN-D4": -7.2, "range": "21.2 kJ/mol, 236% of their mean size", "signs": "differ"}, "of_which_zero_point_kJ_mol": 18.7, "reaction_entropy_at_298_K_J_mol_K": -108.0, "ωB97M-V_reaction_free_energy_at_1_bar_kJ_mol": {"100 °C": 23.0, "200 °C": 34.4, "300 °C": 46.1, "400 °C": 57.8}, "paths": [{"whole_spin": "singlet", "tries": 168, "path": "The lowest found. A lower one may exist.", "stages": [{"saddle_between": "the reactants' complex and the product, by descents on the potential, whose saddle is like this one", "imaginary_mode_cm-1": "200i", "enthalpy_over_the_free_reactants_at_298_K_kJ_mol": {"ωB97M-V": 83.5, "PW6B95-D3(BJ)": 98.0, "PBE0-D3(BJ)": 85.9, "r²SCAN-D4": 87.8, "range": "14.5 kJ/mol, 16% of their mean size", "signs": "agree"}, "of_which_zero_point_kJ_mol": 10.3, "entropy_at_298_K_J_mol_K": -110.4, "parting": ["H–H 0.91 Å, order 0.59"], "forming": ["Ir–H 1.73 Å, order 0.43", "Ir–H 1.80 Å, order 0.35"], "charge_on_the_first_reactants_atoms_e": -0.08, "structure_Å": "Ir 0.00 0.00 0.00; C 1.57 0.54 -0.90; O 2.50 0.83 -1.49; C -0.65 1.74 -0.06; O -1.06 2.80 -0.08; O 0.71 -1.95 0.01; C 0.85 -2.71 1.01; C 0.60 -2.49 2.36; H 0.81 -3.29 3.06; C 0.13 -1.26 2.88; O -0.18 -0.23 2.26; C -0.04 -1.12 4.41; F -1.32 -0.85 4.71; F 0.72 -0.12 4.87; F 0.31 -2.24 5.08; C 1.40 -4.09 0.58; F 0.57 -4.66 -0.31; F 1.55 -4.94 1.61; F 2.60 -3.94 -0.01; H -1.39 -0.60 -0.84; H -1.65 -0.73 0.02"}]}], "rates": {"°C": [100, 200, 300, 400], "log10_rate_constant_cm3_per_molecule_and_s": {"ωB97M-V": [-23.9, -21.3, -19.6, -18.4], "PW6B95-D3(BJ)": [-25.9, -22.9, -20.9, -19.5], "PBE0-D3(BJ)": [-24.2, -21.5, -19.8, -18.5], "r²SCAN-D4": [-24.5, -21.8, -20.0, -18.7], "range": [2.0, 1.6, 1.3, 1.1]}, "ωB97M-V_log10_chance_per_collision": [-15.1, -12.5, -10.9, -9.7], "ωB97M-V_limited_at_300_°C_by": "a saddle", "ωB97M-V_tunnelling_factor_at_the_highest_saddle": [1.0, 1.0, 1.0, 1.0]}, "doubts": ["A single product has to lose its energy in collisions, so at a reactor's low pressure the rate can be far lower, or the product may fall apart in another way."], "run_times": ["search over shapes, conformers and spins, with the learned potential OrbMol-v2, 3 runs (2 to 21 atoms): 12 to 112 s each on 4 vCPUs (AMD EPYC, Intel Xeon).", "ωB97X-D3(BJ) relaxations and vibrations, and single points in four functionals, in PySCF, 2 runs (19 to 21 atoms): 2,594 to 3,208 s each on 32 vCPUs (AMD EPYC).", "ωB97X-D3(BJ) relaxations and vibrations, and single points in four functionals, in PySCF (2 atoms): 8 s on 4 vCPUs (AMD EPYC).", "search for a reaction's path, with the learned potential OrbMol-v2, 2 runs (21 atoms): 1,109 to 1,195 s each on 16 vCPUs (AMD EPYC).", "ωB97X-D3(BJ) saddle search and vibrations, and single points in four functionals, in PySCF (21 atoms): 4,728 s on 32 vCPUs (AMD EPYC)."]}